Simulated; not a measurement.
{"material": "amorphous Sr₄₉Si₃₇Sc₁₄ oxide", "family": "silicate, aluminate and oxynitride glasses", "design": {"Al": 0, "Mg": 0, "Sr": 49, "La": 0, "Y": 0, "Sc": 14, "Ta": 0, "Ti": 0, "nitrogen": 0}, "nominal_atomic_percent": {"Sr": 20.08, "Si": 15.16, "Sc": 5.74, "O": 59.02}, "method": "One small cell of this glass, which a learned potential quenched from the melt. r²SCAN in the DFT code relaxed the atoms without spin, in a cell whose volume the potential had set, and HSE06 was run on the result. A gap lies between a cell's highest filled and lowest empty levels at Γ, so tail and defect states count. The formation energy is from the elements' crystals and O₂ and N₂ molecules, with no correction. The quench is many orders of magnitude faster than any real melt's, and the glass has no hydrogen or pores, so a deposited film may be denser or lighter. This composition may crystallise or unmix when it is really melted.", "check_against_measurements": "None of these values has been checked against measurements.", "atoms_in_the_cell": {"O": 46, "Sc": 4, "Si": 12, "Sr": 16}, "shows_crystalline_order": false, "formation_energy_ev_per_atom": -3.229, "r2scan_gap_ev": 3.872, "hse06_gap_ev": 4.907, "relaxation": {"converged": true, "steps": 9, "energy_change_ev": -0.112, "largest_force_left_ev_per_angstrom": 0.055}, "structure_from_the_learned_potential": {"cubic_cell_side_angstrom": 10.589, "positions_angstrom": {"O": [[9.951, 3.112, 9.41], [4.598, 6.806, 8.761], [3.199, 7.417, 1.36], [8.959, 3.291, 7.067], [4.061, 7.236, 3.939], [7.347, 3.149, 9.297], [0.26, 0.478, 9.823], [5.229, 10.419, 5.383], [4.049, 3.765, 6.553], [0.265, 4.687, 1.501], [1.436, 7.804, 3.274], [8.137, 3.061, 2.425], [5.674, 2.199, 1.382], [7.884, 1.208, 0.534], [7.25, 0.719, 3.077], [5.128, 9.323, 7.904], [8.727, 7.7, 0.589], [7.971, 10.224, 5.954], [5.791, 1.022, 9.311], [10.526, 5.222, 4.088], [10.278, 6.9, 6.542], [0.867, 7.129, 8.967], [10.129, 9.333, 4.714], [6.404, 6.273, 0.793], [6.094, 2.121, 6.653], [6.446, 8.815, 1.465], [8.478, 7.192, 3.925], [2.181, 7.695, 6.623], [2.832, 0.857, 5.437], [6.387, 7.287, 6.837], [6.331, 4.305, 5.168], [6.799, 8.096, 9.455], [1.772, 1.644, 8.16], [4.732, 2.35, 4.395], [1.333, 3.041, 3.341], [10.185, 1.172, 5.814], [2.431, 5.376, 2.989], [1.676, 5.184, 7.326], [8.168, 0.72, 8.498], [3.843, 0.281, 3.039], [8.603, 5.429, 8.621], [3.702, 4.589, 0.007], [2.168, 2.186, 0.191], [0.158, 10.383, 1.867], [2.77, 10.305, 9.847], [10.252, 9.825, 7.409]], "Sc": [[10.129, 1.303, 8.085], [4.453, 6.31, 0.149], [6.384, 0.193, 7.162], [10.38, 7.281, 4.525]], "Si": [[0.944, 4.582, 2.979], [7.136, 1.865, 1.938], [1.799, 1.025, 9.713], [4.207, 0.769, 4.549], [7.099, 7.719, 0.468], [5.718, 7.852, 8.206], [8.726, 3.838, 8.593], [5.306, 3.196, 5.706], [9.611, 10.21, 5.968], [1.119, 6.722, 7.381], [7.3, 1.514, 9.612], [2.829, 7.011, 2.926]], "Sr": [[4.772, 10.457, 0.758], [1.477, 10.37, 3.706], [1.291, 4.642, 9.79], [1.624, 3.006, 5.949], [8.723, 9.482, 2.464], [9.155, 7.914, 8.604], [10.328, 2.063, 1.196], [8.105, 2.218, 4.925], [3.978, 6.158, 6.214], [1.125, 8.741, 0.396], [2.772, 9.883, 7.355], [6.162, 8.501, 4.222], [4.717, 3.178, 8.902], [8.105, 5.635, 6.13], [8.502, 5.445, 2.107], [3.581, 3.102, 2.072]]}}, "structure_relaxed_by_dft": {"cubic_cell_side_angstrom": 10.589, "positions_angstrom": {"O": [[9.945, 3.102, 9.422], [4.525, 6.901, 8.776], [3.163, 7.372, 1.337], [8.95, 3.298, 7.081], [4.006, 7.272, 3.923], [7.326, 3.143, 9.289], [0.308, 0.526, 9.838], [5.296, 10.442, 5.328], [4.053, 3.772, 6.574], [0.298, 4.665, 1.494], [1.378, 7.759, 3.222], [8.152, 3.088, 2.4], [5.687, 2.21, 1.386], [7.899, 1.219, 0.515], [7.295, 0.737, 3.053], [5.106, 9.334, 7.812], [8.708, 7.739, 0.592], [8.001, 10.23, 5.955], [5.804, 0.992, 9.311], [10.532, 5.221, 4.067], [10.209, 6.834, 6.558], [0.847, 7.142, 8.933], [10.164, 9.304, 4.765], [6.4, 6.312, 0.775], [6.095, 2.121, 6.651], [6.445, 8.829, 1.522], [8.496, 7.187, 3.905], [2.089, 7.67, 6.527], [2.857, 0.813, 5.449], [6.418, 7.24, 6.929], [6.318, 4.303, 5.18], [6.742, 8.18, 9.491], [1.816, 1.66, 8.16], [4.713, 2.359, 4.406], [1.33, 3.018, 3.344], [10.212, 1.154, 5.862], [2.444, 5.345, 3.005], [1.665, 5.182, 7.322], [8.174, 0.735, 8.481], [3.865, 0.272, 3.046], [8.588, 5.419, 8.659], [3.733, 4.619, 10.588], [2.24, 2.216, 0.172], [0.178, 10.386, 1.892], [2.792, 10.326, 9.854], [10.254, 9.803, 7.455]], "Sc": [[10.127, 1.306, 8.11], [4.457, 6.336, 0.136], [6.399, 0.2, 7.125], [10.383, 7.253, 4.558]], "Si": [[0.945, 4.553, 2.981], [7.168, 1.884, 1.919], [1.85, 1.06, 9.705], [4.216, 0.77, 4.549], [7.084, 7.766, 0.49], [5.692, 7.89, 8.223], [8.721, 3.833, 8.606], [5.294, 3.195, 5.716], [9.643, 10.195, 6.006], [1.079, 6.703, 7.356], [7.305, 1.513, 9.601], [2.788, 6.991, 2.903]], "Sr": [[4.807, 10.494, 0.777], [1.522, 10.28, 3.719], [1.304, 4.662, 9.796], [1.649, 2.977, 5.969], [8.761, 9.475, 2.52], [9.091, 7.844, 8.599], [10.348, 2.058, 1.196], [8.128, 2.212, 4.925], [3.953, 6.169, 6.213], [1.086, 8.786, 0.366], [2.704, 9.831, 7.358], [6.105, 8.528, 4.118], [4.673, 3.114, 8.934], [8.075, 5.605, 6.145], [8.545, 5.462, 2.04], [3.608, 3.117, 2.091]]}}, "run_times": ["a learned potential's quench at 7 K/ps in LAMMPS, 4 melts to a run, 4 runs (398 to 400 atoms): 3,008 to 3,203 s each on 4 vCPUs (AMD EPYC).", "a learned potential's quench of 6 small cells in LAMMPS (78 atoms): 189 s on 4 vCPUs (AMD EPYC).", "r²SCAN relaxation, 6 runs (78 to 83 atoms): 45 to 90 s each on 16 vCPUs (Intel Xeon).", "r²SCAN single point, 6 runs (78 to 83 atoms): 7 to 15 s each on 16 vCPUs (Intel Xeon).", "HSE06 single point, 6 runs (78 to 83 atoms): 20 to 43 s each on 16 vCPUs (AMD EPYC, Intel Xeon)."]}